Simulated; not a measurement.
{"material": "R-3m RbLuO₂(10-11) on P4₂/mbc SeO₂(100)", "family": "junctions of semiconductors and insulators", "design": {"substrate": "SeO2", "film": "RbLuO2", "fit": 1}, "method": "One abrupt interface between two stoichiometric slabs in vacuum, at 0 K, with the film strained to the substrate. Indices are on the axes of each space group's standard setting. Each crystal was relaxed beforehand in r²SCAN+rVV10 in VASP. The learned potential PET-MAD ranked its faces and endings, and with D3 chose the arrangement, and but for magnetic metals and some other magnets set the film's thinning and inner displacements and each slab's far face, which DFT holds as they are. r²SCAN+rVV10 in our DFT code (PAW, 480 eV, dipole correction) relaxed up to 6 Å on each side of the interface, and the same atoms of each slab alone, for up to three pairs of endings. The values are those of the pair with the highest work of separation less the cost of its two cuts, which is the potential's less what the bare slabs gain in DFT. Band edges are those of the unstrained bulk crystals in HSE06, plus any spin–orbit shift from r²SCAN in VASP, lined up by the atoms' potentials in each slab's middle, and followed to the interface along any field there.", "check_against_measurements": {"summary": "The valence offsets were compared with published measurements on 103 pairs, whatever face was measured, and the conduction offsets on 40, many of them derived from measured gaps. They were 0.91 and 0.93 eV off (root mean square). Half of the valence offsets were within 0.38 eV, but 19 missed by over 1 eV, and the worst by 3.9 eV. Sorted afterwards, those with a face that is said to be made neutral by a partly filled plane, or with a warning of a field, did no better than predicting no change, and those with a gap of over 6 eV were about 1.2 eV off. The work and the dipole are unchecked. About a fifth of the library was added after this comparison: most of its magnets, ordered alloys and semimetals, every crystal of over 24 atoms, and those with Pr, Nd or a noble gas.", "properties": {"valence offset": {"bar": "missed, with a mean error in a change of 0.92 eV, against a bar of 0.35 and 1.76 for predicting no change", "least_change_taken_as_resolved": "0.95 eV"}, "conduction offset": {"bar": "missed, with a mean error in a change of 0.70 eV, against a bar of 0.35 and 1.42 for predicting no change", "least_change_taken_as_resolved": "0.95 eV"}}}, "known_limit": "Where our DFT code holds a lanthanide's 4f shell in the core, it uses pslibrary's PAW files with an added f projector. That projector was set by agreement with VASP, so a repeat in VASP isn't wholly independent.", "warnings": ["The 4f electrons of Lu are held in the core, as for a trivalent atom, by pslibrary's PAW files with an added f projector that was set by agreement with VASP.", "Nothing tests how far the two crystals would react in time, or whether this interface could be grown. Other faces, endings or oxygen contents can give very different values."], "caution": "Some of these results are doubtful; see the notes after them.", "substrate": {"formula": "SeO2", "space_group": "P4_2/mbc", "lattice_lengths_A": [8.244, 8.244, 5.059], "face": "(100)", "cells_in_the_ending": 1, "outer_planes_before_relaxing": "O, SeO₂ at 1.6 Å, SeO at 2.1 Å, SeO at 3.1 Å", "on_the_relaxed_bare_face": "each element's outermost atom lies at a depth of 0.0 Å for O and 1.6 Å for Se", "hse06_gap_eV": 5.02, "r2scan_rvv10_gap_without_spin_orbit_coupling_eV": 4.0, "spin_orbit_coupling_included": true, "bare_ionisation_energy_eV": 9.14, "bare_electron_affinity_eV": 4.12}, "film": {"formula": "RbLuO2", "space_group": "R-3m", "lattice_lengths_A": [3.366, 3.366, 19.334], "face": "(10-11)", "cells_in_the_ending": 2, "outer_planes_before_relaxing": "Rb, O₂ at 0.6 Å, Lu₂ at 1.4 Å, O₂ at 2.2 Å", "on_the_relaxed_bare_face": "each element's outermost atom lies at a depth of 0.0 Å for Rb, 1.4 Å for O and 2.3 Å for Lu", "note": "The lattice lengths are the unstrained crystal's, and the bare levels the strained film's.", "hse06_gap_eV": 5.17, "r2scan_rvv10_gap_without_spin_orbit_coupling_eV": 4.17, "spin_orbit_coupling_included": true, "bare_ionisation_energy_eV": 3.76, "bare_electron_affinity_eV": -1.4}, "fit": "4 cells of RbLuO₂(10-11) on 2 of SeO₂(100), with [2-31-1] along [010], in 83.4 Å² and 232 atoms; the film is strained by +0.0% and −4.9% in the plane and +0.9% along its normal", "values": {"valence_offset_eV": 1.27, "conduction_offset_eV": 1.42, "work_of_separation_J_per_m2": 0.73, "shortest_distance_across_A": 1.72, "interface_dipole_eV": -4.11, "alignment": "staggered (type II), with the lower conduction edge in SeO₂ and the higher valence edge in RbLuO₂"}, "standard_errors": {}, "definitions": {"valence_offset_eV": "The film's valence edge less the substrate's.", "conduction_offset_eV": "The film's conduction edge less the substrate's.", "work_of_separation_J_per_m2": "The energy to part the interface into two relaxed slabs, with the film still strained.", "shortest_distance_across_A": "The shortest distance between an atom of the substrate and one of the film.", "interface_dipole_eV": "How far joining raises the film's levels against the substrate's, from where a common vacuum level puts them."}, "search": ["the learned potential PET-MAD, with D3's dispersion, relaxed 32 placings, and has a work of separation of 0.73 J/m² for this one", "SeO₂ ends, before relaxing and in one cell of its face, in O, SeO₂ at 1.6 Å, SeO at 2.1 Å, SeO at 3.1 Å", "RbLuO₂(10-11) is made neutral by a partly filled outer plane, and ends, before relaxing and in 2 cells of its face, in Rb, O₂ at 0.6 Å, Lu₂ at 1.4 Å, O₂ at 2.2 Å"], "other_endings": [], "bonding": "shortest distance across 1.72 Å (O–Se, the film's atom first); contacts within 1.17 times their covalent radii and 0.7 Å of both atoms' shortest: O–Se 1.2 per nm² at 1.72 Å, Lu–O 1.2 per nm² at 2.40 Å, Rb–O 8.4 per nm² at 2.77–3.09 Å", "structure": {"cell_A": [[0.0, 8.244, 0.0], [-10.118, 0.0, 0.0], [0.0, 0.0, 60.48]], "symbols": "O Se O O O Se Se O O O Se O O Se O O O Se Se O O O Se O O Se O O O Se Se O O O Se O O Se O O O Se Se O O O Se O O Se O O O Se Se O O O Se O O Se O O O Se Se O O O Se O O Se O O O Se Se O O O Se O O Se O O O Se Se O O O Se O O Se O O O Se Se O O O Se O O Se O O O Se Se O O O Se O Rb O O Lu Lu O O Rb Rb O O Lu Lu O O Rb Rb O O Lu Lu O O Rb Rb O O Lu Lu O O Rb Rb O O Lu Lu O O Rb Rb O O Lu Lu O O Rb Rb O O Lu Lu O O Rb Rb O O Lu Lu O O Rb Rb O O Lu Lu O O Rb Rb O O Lu Lu O O Rb Rb O O Lu Lu O O Rb Rb O O Lu Lu O O Rb Rb O O Lu Lu O O Rb Rb O O Lu Lu O O Rb", "substrate_atoms": 120, "positions_from_the_learned_potential_A": [[-5.07, 2.52, 7.82], [-5.07, 2.3, 9.39], [-3.81, 0.96, 9.58], [-1.26, 0.95, 9.59], [-2.52, 3.68, 9.75], [-2.53, 5.26, 10.11], [-2.54, 1.07, 10.82], [-2.55, 7.72, 11.28], [-1.25, 5.26, 11.37], [-3.85, 5.24, 11.32], [-5.07, 6.59, 11.5], [-5.06, 1.47, 12.16], [-5.05, 6.76, 13.11], [-5.06, 1.72, 13.77], [-3.79, 3.01, 13.83], [-1.27, 3.02, 13.83], [-2.53, 0.5, 14.12], [-2.53, 7.13, 14.4], [-2.53, 3.01, 15.12], [-2.53, 4.62, 15.4], [-1.26, 7.11, 15.69], [-3.79, 7.11, 15.69], [-5.06, 5.82, 15.71], [-5.06, 2.7, 16.32], [-5.06, 5.54, 17.32], [-5.06, 2.42, 17.94], [-3.79, 1.13, 17.95], [-1.26, 1.13, 17.95], [-2.53, 3.62, 18.24], [-2.53, 5.24, 18.52], [-2.53, 1.11, 19.24], [-2.53, 7.74, 19.53], [-1.26, 5.25, 19.81], [-3.79, 5.25, 19.81], [-5.06, 6.54, 19.83], [-5.06, 1.42, 20.44], [-5.06, 6.83, 21.45], [-5.06, 1.7, 22.06], [-3.79, 2.99, 22.07], [-1.26, 2.99, 22.07], [-2.53, 0.5, 22.36], [-2.53, 7.13, 22.65], [-2.53, 3.01, 23.36], [-2.53, 4.6, 23.7], [-1.27, 7.14, 23.98], [-3.79, 7.13, 23.97], [-5.06, 5.86, 24.0], [-5.08, 2.59, 24.76], [-5.08, 5.59, 25.62], [-5.14, 2.45, 26.35], [-3.91, 1.08, 26.63], [-1.35, 1.27, 26.22], [-2.67, 3.75, 26.58], [-2.52, 5.31, 27.01], [-2.45, 1.25, 27.62], [-2.31, 7.95, 28.11], [-1.35, 4.96, 28.42], [-3.83, 5.42, 28.25], [-5.16, 6.67, 28.13], [-5.24, 7.11, 29.68], [-0.02, 2.52, 7.82], [-0.01, 2.3, 9.39], [-8.87, 0.96, 9.58], [-6.32, 0.95, 9.59], [-7.58, 3.68, 9.75], [-7.59, 5.26, 10.11], [-7.6, 1.07, 10.82], [-7.61, 7.72, 11.28], [-6.31, 5.26, 11.37], [-8.91, 5.24, 11.32], [-0.01, 6.59, 11.5], [-0.0, 1.47, 12.16], [-10.11, 6.76, 13.11], [-0.0, 1.72, 13.77], [-8.85, 3.01, 13.83], [-6.33, 3.02, 13.83], [-7.59, 0.5, 14.12], [-7.59, 7.13, 14.4], [-7.59, 3.01, 15.12], [-7.59, 4.62, 15.4], [-6.32, 7.11, 15.69], [-8.85, 7.11, 15.69], [0.0, 5.82, 15.71], [0.0, 2.7, 16.32], [0.0, 5.54, 17.32], [0.0, 2.42, 17.94], [-8.85, 1.13, 17.95], [-6.32, 1.13, 17.95], [-7.59, 3.62, 18.24], [-7.59, 5.24, 18.52], [-7.59, 1.11, 19.24], [-7.59, 7.74, 19.53], [-6.32, 5.25, 19.81], [-8.85, 5.25, 19.81], [0.0, 6.54, 19.83], [0.0, 1.42, 20.44], [0.0, 6.83, 21.45], [0.0, 1.7, 22.06], [-8.85, 2.99, 22.07], [-6.32, 2.99, 22.07], [-7.59, 0.5, 22.36], [-7.59, 7.13, 22.65], [-7.59, 3.01, 23.36], [-7.58, 4.61, 23.7], [-6.33, 7.14, 23.96], [-8.84, 7.13, 23.98], [-0.0, 5.87, 24.04], [-10.06, 2.75, 24.63], [-10.11, 5.61, 25.67], [-0.02, 2.51, 26.21], [-8.97, 1.11, 26.4], [-6.36, 1.07, 26.52], [-7.57, 3.66, 26.48], [-7.67, 5.25, 26.82], [-7.73, 1.07, 27.67], [-7.77, 7.74, 28.04], [-6.37, 5.3, 28.09], [-8.88, 4.94, 28.18], [-10.1, 5.89, 29.07], [-9.91, 5.06, 30.47], [-7.56, 1.86, 52.66], [-7.12, 3.85, 50.95], [-4.56, 6.03, 51.02], [-1.4, 1.55, 50.08], [-3.97, 7.8, 50.02], [-6.05, 7.77, 49.31], [-3.48, 1.6, 49.31], [-6.04, 2.28, 48.91], [-3.52, 4.32, 49.05], [-6.01, 5.12, 48.05], [-8.56, 3.07, 48.03], [-5.57, 7.16, 47.23], [-3.03, 0.98, 47.22], [-5.07, 0.91, 46.41], [-2.54, 2.97, 46.41], [-5.08, 3.71, 45.78], [-7.61, 1.65, 45.78], [-5.07, 6.48, 45.14], [-2.54, 0.3, 45.14], [-4.57, 0.28, 44.32], [-2.04, 2.34, 44.32], [-4.08, 2.32, 43.51], [-6.61, 0.25, 43.51], [-4.07, 5.08, 42.87], [-6.6, 3.02, 42.87], [-4.05, 7.85, 42.23], [-1.52, 1.67, 42.23], [-3.56, 1.65, 41.41], [-6.09, 7.84, 41.41], [-3.07, 3.69, 40.6], [-5.6, 1.63, 40.6], [-8.11, 2.33, 39.96], [-5.58, 4.4, 39.96], [-3.04, 0.98, 39.32], [-5.57, 7.17, 39.32], [-2.55, 3.03, 38.5], [-5.08, 0.97, 38.5], [-7.11, 0.94, 37.69], [-4.58, 3.0, 37.69], [-7.1, 3.71, 37.05], [-4.57, 5.77, 37.05], [-2.04, 2.38, 36.46], [-4.58, 0.32, 36.47], [-6.62, 0.24, 35.58], [-4.07, 2.32, 35.59], [-6.14, 2.27, 34.81], [-3.64, 4.33, 34.82], [-6.08, 5.17, 33.62], [-8.64, 3.1, 33.85], [-6.15, 7.86, 33.55], [-3.58, 1.65, 33.57], [-5.66, 1.63, 32.81], [-3.17, 3.78, 32.77], [-5.02, 3.37, 31.85], [-7.58, 1.51, 31.95], [-2.79, 7.99, 30.85], [-2.5, 5.98, 52.66], [-2.06, 7.97, 50.95], [-9.62, 1.91, 51.02], [-6.45, 5.67, 50.08], [-9.03, 3.68, 50.02], [-0.99, 3.65, 49.31], [-8.54, 5.73, 49.31], [-0.98, 6.4, 48.91], [-8.58, 0.2, 49.05], [-0.95, 1.0, 48.05], [-3.5, 7.19, 48.03], [-0.51, 3.04, 47.23], [-8.09, 5.11, 47.22], [-0.01, 5.03, 46.41], [-7.6, 7.1, 46.41], [-0.02, 7.83, 45.78], [-2.55, 5.77, 45.78], [-0.01, 2.36, 45.14], [-7.59, 4.42, 45.14], [-9.63, 4.4, 44.32], [-7.1, 6.46, 44.32], [-9.14, 6.44, 43.51], [-1.55, 4.38, 43.51], [-9.13, 0.96, 42.87], [-1.54, 7.14, 42.87], [-9.11, 3.73, 42.23], [-6.58, 5.79, 42.23], [-8.62, 5.77, 41.41], [-1.03, 3.71, 41.41], [-8.13, 7.81, 40.6], [-0.54, 5.75, 40.6], [-3.06, 6.46, 39.96], [-0.53, 0.27, 39.96], [-8.1, 5.11, 39.32], [-0.51, 3.04, 39.32], [-7.61, 7.15, 38.5], [-0.02, 5.09, 38.5], [-2.05, 5.06, 37.69], [-9.64, 7.12, 37.69], [-2.04, 7.83, 37.05], [-9.63, 1.65, 37.05], [-7.1, 6.5, 36.46], [-9.63, 4.43, 36.45], [-1.54, 4.38, 35.56], [-9.13, 6.42, 35.55], [-1.05, 6.37, 34.82], [-8.68, 0.23, 34.8], [-1.05, 1.02, 33.91], [-3.58, 7.16, 34.09], [-1.09, 3.73, 33.54], [-8.64, 5.85, 33.51], [-0.59, 5.77, 32.65], [-8.28, 7.94, 32.74], [-0.12, 7.71, 31.96], [-2.63, 5.68, 32.11], [-7.23, 3.71, 30.33]], "relaxed_positions_A": [[-5.07, 2.52, 7.82], [-5.07, 2.3, 9.39], [-3.81, 0.96, 9.58], [-1.26, 0.95, 9.59], [-2.52, 3.68, 9.75], [-2.53, 5.26, 10.11], [-2.54, 1.07, 10.82], [-2.55, 7.72, 11.28], [-1.25, 5.26, 11.37], [-3.85, 5.24, 11.32], [-5.07, 6.59, 11.5], [-5.06, 1.47, 12.16], [-5.05, 6.76, 13.11], [-5.06, 1.72, 13.77], [-3.79, 3.01, 13.83], [-1.27, 3.02, 13.83], [-2.53, 0.5, 14.12], [-2.53, 7.13, 14.4], [-2.53, 3.01, 15.12], [-2.53, 4.62, 15.4], [-1.26, 7.11, 15.69], [-3.79, 7.11, 15.69], [-5.06, 5.82, 15.71], [-5.06, 2.7, 16.32], [-5.06, 5.54, 17.32], [-5.06, 2.42, 17.94], [-3.79, 1.13, 17.95], [-1.26, 1.13, 17.95], [-2.53, 3.62, 18.24], [-2.53, 5.24, 18.52], [-2.53, 1.11, 19.24], [-2.53, 7.74, 19.53], [-1.26, 5.25, 19.81], [-3.79, 5.25, 19.81], [-5.06, 6.54, 19.83], [-5.06, 1.42, 20.44], [-5.06, 6.83, 21.45], [-5.06, 1.7, 22.06], [-3.79, 2.99, 22.07], [-1.26, 2.99, 22.07], [-2.53, 0.5, 22.36], [-2.53, 7.13, 22.65], [-2.53, 3.01, 23.36], [-2.55, 4.6, 23.69], [-1.28, 7.15, 23.94], [-3.8, 7.12, 23.93], [-5.05, 5.82, 23.96], [-5.17, 2.58, 24.76], [-5.05, 5.51, 25.56], [-5.49, 2.69, 26.34], [-3.82, 0.97, 27.26], [-1.55, 1.74, 26.21], [-2.13, 4.41, 27.1], [-2.06, 5.96, 27.54], [-2.45, 1.64, 27.92], [-1.61, 8.65, 28.61], [-1.38, 5.82, 29.22], [-3.7, 6.09, 28.38], [-5.2, 6.98, 27.89], [-5.53, 7.65, 29.33], [-0.02, 2.52, 7.82], [-0.01, 2.3, 9.39], [-8.87, 0.96, 9.58], [-6.32, 0.95, 9.59], [-7.58, 3.68, 9.75], [-7.59, 5.26, 10.11], [-7.6, 1.07, 10.82], [-7.61, 7.72, 11.28], [-6.31, 5.26, 11.37], [-8.91, 5.24, 11.32], [-0.01, 6.59, 11.5], [-0.0, 1.47, 12.16], [-10.11, 6.76, 13.11], [-0.0, 1.72, 13.77], [-8.85, 3.01, 13.83], [-6.33, 3.02, 13.83], [-7.59, 0.5, 14.12], [-7.59, 7.13, 14.4], [-7.59, 3.01, 15.12], [-7.59, 4.62, 15.4], [-6.32, 7.11, 15.69], [-8.85, 7.11, 15.69], [0.0, 5.82, 15.71], [0.0, 2.7, 16.32], [0.0, 5.54, 17.32], [0.0, 2.42, 17.94], [-8.85, 1.13, 17.95], [-6.32, 1.13, 17.95], [-7.59, 3.62, 18.24], [-7.59, 5.24, 18.52], [-7.59, 1.11, 19.24], [-7.59, 7.74, 19.53], [-6.32, 5.25, 19.81], [-8.85, 5.25, 19.81], [0.0, 6.54, 19.83], [0.0, 1.42, 20.44], [0.0, 6.83, 21.45], [0.0, 1.7, 22.06], [-8.85, 2.99, 22.07], [-6.32, 2.99, 22.07], [-7.59, 0.5, 22.36], [-7.59, 7.13, 22.65], [-7.59, 3.01, 23.36], [-7.58, 4.61, 23.68], [-6.32, 7.11, 23.94], [-8.85, 7.16, 23.91], [0.0, 5.87, 24.03], [-10.13, 2.92, 24.53], [-10.06, 5.68, 25.64], [-0.1, 2.69, 26.14], [-9.09, 1.2, 26.16], [-6.41, 1.11, 26.54], [-7.15, 3.48, 26.43], [-7.57, 5.22, 26.9], [-7.94, 0.99, 27.49], [-7.98, 7.62, 27.65], [-6.2, 5.41, 28.07], [-8.71, 4.75, 27.96], [-9.84, 6.25, 29.92], [-9.65, 4.8, 30.72], [-7.6, 1.64, 52.63], [-7.16, 3.62, 50.93], [-4.6, 5.8, 50.99], [-1.44, 1.33, 50.06], [-4.01, 7.58, 49.99], [-6.1, 7.55, 49.29], [-3.53, 1.38, 49.29], [-6.08, 2.05, 48.89], [-3.56, 4.1, 49.03], [-6.05, 4.9, 48.03], [-8.6, 2.84, 48.01], [-5.62, 6.93, 47.2], [-3.07, 0.76, 47.2], [-5.11, 0.69, 46.39], [-2.59, 2.75, 46.39], [-5.12, 3.48, 45.76], [-7.65, 1.42, 45.76], [-5.11, 6.25, 45.12], [-2.58, 0.07, 45.12], [-4.62, 0.05, 44.3], [-2.09, 2.11, 44.3], [-4.12, 2.09, 43.48], [-6.65, 0.03, 43.48], [-4.11, 4.86, 42.85], [-6.64, 2.8, 42.85], [-4.1, 7.63, 42.21], [-1.57, 1.45, 42.21], [-3.6, 1.43, 41.39], [-6.13, 7.61, 41.39], [-3.11, 3.47, 40.57], [-5.64, 1.4, 40.57], [-8.16, 2.11, 39.94], [-5.63, 4.17, 39.94], [-3.09, 0.76, 39.3], [-5.62, 6.94, 39.3], [-2.59, 2.8, 38.48], [-5.12, 0.74, 38.48], [-7.16, 0.72, 37.66], [-4.63, 2.78, 37.66], [-7.15, 3.48, 37.03], [-4.62, 5.55, 37.03], [-2.09, 2.17, 36.41], [-4.65, 0.12, 36.41], [-6.67, 0.06, 35.63], [-4.11, 2.09, 35.6], [-6.17, 2.06, 34.8], [-3.67, 4.1, 34.81], [-6.18, 4.94, 33.84], [-8.67, 2.88, 33.88], [-6.2, 7.66, 33.52], [-3.63, 1.46, 33.5], [-5.72, 1.48, 32.82], [-3.27, 3.58, 32.8], [-5.16, 3.28, 31.93], [-7.66, 1.26, 31.95], [-3.16, 7.6, 30.75], [-2.54, 5.76, 52.63], [-2.1, 7.74, 50.93], [-9.66, 1.68, 50.99], [-6.5, 5.45, 50.06], [-9.07, 3.46, 49.99], [-1.04, 3.43, 49.29], [-8.59, 5.5, 49.29], [-1.02, 6.18, 48.89], [-8.62, -0.02, 49.03], [-1.0, 0.77, 48.03], [-3.54, 6.97, 48.01], [-0.56, 2.81, 47.2], [-8.13, 4.88, 47.2], [-0.06, 4.81, 46.39], [-7.65, 6.87, 46.39], [-0.06, 7.61, 45.76], [-2.59, 5.54, 45.76], [-0.05, 2.13, 45.12], [-7.64, 4.19, 45.12], [-9.67, 4.18, 44.3], [-7.14, 6.24, 44.3], [-9.18, 6.21, 43.48], [-1.59, 4.15, 43.48], [-9.17, 0.74, 42.85], [-1.58, 6.92, 42.85], [-9.16, 3.51, 42.21], [-6.63, 5.57, 42.21], [-8.66, 5.55, 41.39], [-1.07, 3.49, 41.39], [-8.17, 7.59, 40.57], [-0.58, 5.53, 40.57], [-3.1, 6.23, 39.94], [-0.57, 0.05, 39.94], [-8.15, 4.88, 39.3], [-0.56, 2.82, 39.3], [-7.65, 6.92, 38.48], [-0.06, 4.86, 38.48], [-2.1, 4.84, 37.66], [-9.69, 6.9, 37.66], [-2.09, 7.61, 37.03], [-9.68, 1.42, 37.03], [-7.17, 6.32, 36.39], [-9.69, 4.25, 36.39], [-1.6, 4.14, 35.62], [-9.21, 6.24, 35.59], [-1.1, 6.13, 34.74], [-8.73, 0.04, 34.73], [-1.07, 0.76, 33.45], [-3.64, 6.96, 34.11], [-1.16, 3.47, 33.52], [-8.73, 5.71, 33.49], [-0.64, 5.35, 32.77], [-8.14, 7.68, 32.81], [-0.09, 7.22, 31.29], [-2.61, 5.46, 32.14], [-7.22, 3.39, 30.16]], "largest_force_eV_per_A": 0.088}, "notes_on_the_results": {"warnings": ["In the slab of RbLuO₂, the elements' potentials have shifted from the bulk's by amounts that differ by 0.46 eV, and their mean places its edges.", "Alone, the slab of RbLuO₂ has states deep in its gap, as a face that isn't fully reconstructed does. Its bare levels, the dipole and the work may therefore be far from a real surface's, and so may the line-up where the crystals hardly bond.", "The joined cell has rearranged, moving an atom of O in SeO₂ by 2.3 Å and an atom of Rb in RbLuO₂ by 1.4 Å, and another search could end elsewhere.", "The crystals have begun to react or mix, and the values include that. These atoms have lost at least half of their shortest bonds to their own crystal, and are bonded to the other: 1 O of SeO₂ (from Se to Rb).", "Relaxation hadn't settled in the joined cell (0.09 eV/Å)."]}, "run_times": ["structure search with the learned potential PET-MAD and D3 (232 atoms): 840 s on 16 vCPUs (AMD EPYC).", "r²SCAN+rVV10 potentials and edges of a bulk crystal in our DFT code (24 atoms): 6 s on 16 vCPUs (AMD EPYC).", "HSE06 band edges of a bulk crystal in our DFT code (24 atoms): 14 s on 16 vCPUs (AMD EPYC).", "r²SCAN+rVV10 potentials and edges of a bulk crystal in our DFT code (4 atoms): 2 s on 16 vCPUs (AMD EPYC).", "HSE06 band edges of a bulk crystal in our DFT code (4 atoms): 14 s on 16 vCPUs (AMD EPYC).", "r²SCAN+rVV10 relaxation of a slab in our DFT code, 4 runs (112 to 232 atoms): 401 to 4,777 s each on 16 vCPUs (AMD EPYC, Intel Xeon).", "r²SCAN+rVV10 single point of a slab in our DFT code, 2 runs (112 to 232 atoms): 250 to 4,065 s each on 16 vCPUs (AMD EPYC, Intel Xeon).", "r²SCAN+rVV10 relaxation of a slab in our DFT code (120 atoms): 140 s on 16 vCPUs (Intel Xeon).", "r²SCAN+rVV10 single point of a slab in our DFT code (120 atoms): 90 s on 16 vCPUs (AMD EPYC)."]}